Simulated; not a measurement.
{"material": "R-3m NaHF₂(01-12) on P4mm BaTiO₃(110)", "family": "junctions of semiconductors and insulators", "design": {"substrate": "BaTiO3", "film": "NaHF2", "fit": 1}, "method": "One abrupt interface between two stoichiometric slabs in vacuum, at 0 K, with the film strained to the substrate. Indices are on the axes of each space group's standard setting. Each crystal was relaxed beforehand in r²SCAN+rVV10 in VASP. The learned potential PET-MAD ranked its faces and endings, and with D3 chose the arrangement, and but for magnetic metals and some other magnets set the film's thinning and inner displacements and each slab's far face, which DFT holds as they are. r²SCAN+rVV10 in our DFT code (PAW, 480 eV, dipole correction) relaxed up to 6 Å on each side of the interface, and the same atoms of each slab alone, for up to three pairs of endings. The values are those of the pair with the highest work of separation less the cost of its two cuts, which is the potential's less what the bare slabs gain in DFT. Band edges are those of the unstrained bulk crystals in HSE06, plus any spin–orbit shift from r²SCAN in VASP, lined up by the atoms' potentials in each slab's middle, and followed to the interface along any field there.", "check_against_measurements": {"summary": "The valence offsets were compared with published measurements on 103 pairs, whatever face was measured, and the conduction offsets on 40, many of them derived from measured gaps. They were 0.91 and 0.93 eV off (root mean square). Half of the valence offsets were within 0.38 eV, but 19 missed by over 1 eV, and the worst by 3.9 eV. Sorted afterwards, those with a face that is said to be made neutral by a partly filled plane, or with a warning of a field, did no better than predicting no change, and those with a gap of over 6 eV were about 1.2 eV off. The work and the dipole are unchecked. About a fifth of the library was added after this comparison: most of its magnets, ordered alloys and semimetals, every crystal of over 24 atoms, and those with Pr, Nd or a noble gas.", "properties": {"valence offset": {"bar": "missed, with a mean error in a change of 0.92 eV, against a bar of 0.35 and 1.76 for predicting no change", "least_change_taken_as_resolved": "0.95 eV"}, "conduction offset": {"bar": "missed, with a mean error in a change of 0.70 eV, against a bar of 0.35 and 1.42 for predicting no change", "least_change_taken_as_resolved": "0.95 eV"}}}, "known_limit": "Our DFT code often warns that a k-mesh, which is shifted off Γ, lacks the crystal's symmetry. For 107 bulk crystals with that warning, the HSE06 gaps were within 0.1 eV of VASP's. Its effect on the slabs is untested.", "warnings": ["Nothing tests how far the two crystals would react in time, or whether this interface could be grown. Other faces, endings or oxygen contents can give very different values."], "caution": "Some of these results are doubtful; see the notes after them.", "substrate": {"formula": "BaTiO3", "space_group": "P4mm", "lattice_lengths_A": [3.976, 3.976, 4.038], "face": "(110)", "cells_in_the_ending": 1, "outer_planes_before_relaxing": "O, BaTiO at 1.4 Å, O₂ at 2.8 Å (the cut goes through a plane of O₂, and leaves it partly filled, with O)", "on_the_relaxed_bare_face": "each element's outermost atom lies at a depth of 0.0 Å for O, 1.0 Å for Ba and 1.2 Å for Ti", "hse06_gap_eV": 3.28, "r2scan_rvv10_gap_without_spin_orbit_coupling_eV": 2.21, "spin_orbit_coupling_included": true, "bare_ionisation_energy_eV": 6.91, "bare_electron_affinity_eV": 3.62}, "film": {"formula": "NaHF2", "space_group": "R-3m", "lattice_lengths_A": [3.359, 3.359, 13.72], "face": "(01-12)", "cells_in_the_ending": 1, "outer_planes_before_relaxing": "F, NaH at 0.4 Å, F at 0.9 Å, F at 2.7 Å", "on_the_relaxed_bare_face": "each element's outermost atom lies at a depth of 0.0 Å for F, 0.4 Å for H and 0.4 Å for Na", "note": "The lattice lengths are the unstrained crystal's, and the bare levels the strained film's.", "hse06_gap_eV": 9.41, "r2scan_rvv10_gap_without_spin_orbit_coupling_eV": 7.84, "spin_orbit_coupling_included": false, "bare_ionisation_energy_eV": 9.81, "bare_electron_affinity_eV": 0.4}, "fit": "4 cells of NaHF₂(01-12) on 3 of BaTiO₃(110), with [2-1-10] along [1-11], in 68.1 Å² and 217 atoms; the film is strained by +3.2% and −1.1% in the plane and +0.8% along its normal", "values": {"valence_offset_eV": -4.42, "conduction_offset_eV": 1.71, "work_of_separation_J_per_m2": 0.81, "shortest_distance_across_A": 2.13, "interface_dipole_eV": -1.51, "alignment": "straddling (type I), with the lower conduction edge in BaTiO₃ and the higher valence edge in BaTiO₃"}, "standard_errors": {}, "definitions": {"valence_offset_eV": "The film's valence edge less the substrate's.", "conduction_offset_eV": "The film's conduction edge less the substrate's.", "work_of_separation_J_per_m2": "The energy to part the interface into two relaxed slabs, with the film still strained.", "shortest_distance_across_A": "The shortest distance between an atom of the substrate and one of the film.", "interface_dipole_eV": "How far joining raises the film's levels against the substrate's, from where a common vacuum level puts them."}, "search": ["the learned potential PET-MAD, with D3's dispersion, relaxed 32 placings, and has a work of separation of 0.90 J/m² for this one", "BaTiO₃ ends, before relaxing and in one cell of its face, in O, BaTiO at 1.4 Å, O₂ at 2.8 Å (the cut goes through a plane of O₂, and leaves it partly filled, with O)", "NaHF₂ ends, before relaxing and in one cell of its face, in F, NaH at 0.4 Å, F at 0.9 Å, F at 2.7 Å"], "other_endings": [], "bonding": "shortest distance across 2.13 Å (F–Ti, the film's atom first); contacts within 1.17 times their covalent radii and 0.7 Å of both atoms' shortest: F–Ti 4.4 per nm² at 2.13–2.45 Å, Na–O 10.3 per nm² at 2.22–2.60 Å, F–Ba 8.8 per nm² at 2.75–3.18 Å, H–Ba 1.5 per nm² at 2.83 Å", "structure": {"cell_A": [[4.038, 5.623, 0.0], [-8.076, 5.623, 0.0], [0.0, 0.0, 51.2]], "symbols": "O Ba Ti O O O Ba Ti O O O Ba Ti O O O Ba Ti O O O Ba Ti O O O Ba Ti O O O Ba Ti O O O Ba Ti O O O Ba Ti O O O Ba Ti O O O Ba Ti O O O Ba Ti O O O Ba Ti O O O Ba Ti O O O Ba Ti O O O Ba Ti O O O Ba Ti O O O Ba Ti O O O Ba Ti O O O Ba Ti O O O Ba Ti O O F Na H F F Na H F F Na H F F Na H F F Na H F F Na H F F Na H F F Na H F F Na H F F Na H F F Na H F F Na H F F Na H F F Na H F F Na H F F Na H F F Na H F F Na H F F Na H F F Na H F F Na H F F Na H F F Na H F F Na H F F Na H F F Na H F F Na H F F Na H F", "substrate_atoms": 105, "positions_from_the_learned_potential_A": [[-2.06, 7.02, 6.86], [-4.04, 5.62, 7.88], [-1.98, 8.22, 8.13], [-4.11, 2.93, 8.04], [-6.12, 4.35, 9.37], [-2.05, 7.08, 9.53], [-4.02, 8.41, 10.88], [-1.93, 5.54, 10.84], [-0.09, 5.61, 10.84], [-2.06, 7.03, 12.26], [-2.06, 9.84, 12.26], [-4.03, 5.62, 13.67], [-1.95, 8.43, 13.67], [-0.08, 8.43, 13.67], [-2.06, 9.84, 15.08], [-2.06, 7.03, 15.08], [-4.03, 8.43, 16.48], [-1.95, 5.62, 16.48], [-0.08, 5.62, 16.48], [-2.06, 7.03, 17.89], [-2.06, 9.84, 17.89], [-4.03, 5.62, 19.29], [-1.95, 8.43, 19.29], [-0.08, 8.43, 19.29], [-6.1, 4.25, 20.7], [-2.07, 7.08, 20.68], [-4.02, 8.42, 22.12], [-1.96, 5.57, 22.13], [-0.1, 5.65, 22.12], [-2.06, 7.08, 23.53], [-6.11, 4.32, 23.52], [-4.05, 5.62, 25.08], [-1.96, 8.27, 24.96], [-4.1, 2.91, 24.95], [-1.94, 7.11, 26.29], [-6.1, 7.02, 6.86], [-4.04, 11.24, 7.88], [-6.02, 8.22, 8.13], [-4.11, 8.55, 8.04], [1.96, 4.35, 9.37], [-6.09, 7.08, 9.53], [0.02, 2.79, 10.88], [-5.97, 5.54, 10.84], [-4.13, 5.61, 10.84], [-6.1, 7.03, 12.26], [1.97, 4.22, 12.26], [-8.06, 5.62, 13.67], [-5.99, 8.43, 13.67], [-4.12, 8.43, 13.67], [1.97, 4.22, 15.08], [-6.1, 7.03, 15.08], [0.01, 2.81, 16.48], [-5.99, 5.62, 16.48], [-4.12, 5.62, 16.48], [-6.1, 7.03, 17.89], [1.97, 4.22, 17.89], [-8.06, 5.62, 19.29], [-5.99, 8.43, 19.29], [-4.12, 8.43, 19.29], [1.97, 4.25, 20.7], [-6.11, 7.08, 20.67], [0.02, 2.81, 22.07], [-5.97, 5.56, 22.12], [-4.12, 5.66, 22.11], [-6.11, 7.06, 23.48], [1.98, 4.33, 23.52], [-4.06, 11.15, 24.92], [-6.07, 8.27, 24.87], [-4.16, 8.45, 24.95], [-6.3, 7.14, 26.21], [1.97, 7.02, 6.86], [-0.0, 5.62, 7.88], [-1.98, 2.59, 8.13], [-0.07, 2.93, 8.04], [-2.08, 4.35, 9.37], [-2.05, 1.46, 9.53], [0.02, 8.41, 10.88], [2.1, 5.54, 10.84], [3.95, 5.61, 10.84], [1.97, 7.03, 12.26], [-2.06, 4.22, 12.26], [0.01, 5.62, 13.67], [-1.95, 2.81, 13.67], [-0.08, 2.81, 13.67], [-2.06, 4.22, 15.08], [1.97, 7.03, 15.08], [-4.03, 2.81, 16.48], [2.09, 5.62, 16.48], [3.95, 5.62, 16.48], [1.97, 7.03, 17.89], [-2.06, 4.22, 17.89], [0.01, 5.62, 19.29], [-1.95, 2.81, 19.29], [-0.08, 2.81, 19.29], [-2.06, 4.25, 20.71], [-2.07, 1.45, 20.67], [-4.03, 2.81, 22.12], [2.09, 5.57, 22.1], [3.95, 5.65, 22.11], [-2.06, 1.45, 23.47], [-2.1, 4.34, 23.53], [0.04, 5.62, 24.94], [-1.91, 2.66, 24.87], [-0.05, 2.93, 24.78], [-1.96, 1.53, 26.22], [-0.29, 6.81, 44.34], [-2.23, 1.81, 43.92], [-1.15, 7.38, 43.99], [1.96, 5.19, 43.59], [-2.38, 1.92, 41.68], [1.81, 5.3, 41.29], [-3.24, 2.49, 41.24], [-4.11, 3.08, 40.81], [1.57, 5.51, 39.04], [-4.36, 3.23, 38.56], [0.69, 6.04, 38.56], [-0.18, 6.57, 38.08], [-4.58, 3.46, 36.34], [-0.4, 6.8, 35.86], [-1.41, 1.18, 35.86], [-0.27, 4.52, 35.38], [-0.62, 7.04, 33.64], [-2.51, 1.94, 33.16], [-1.5, 7.56, 33.16], [1.66, 5.29, 32.68], [-2.77, 2.06, 30.85], [1.49, 5.43, 30.34], [0.39, 8.15, 30.31], [-2.49, 6.1, 30.17], [1.95, 4.3, 26.58], [-1.91, 5.78, 28.08], [1.21, 4.99, 27.44], [0.56, 5.5, 28.05], [-4.33, 9.62, 44.34], [-6.27, 4.62, 43.92], [2.89, 4.57, 43.99], [-2.07, 8.0, 43.59], [-6.41, 4.73, 41.68], [-2.23, 8.12, 41.29], [-7.28, 5.31, 41.24], [-0.08, 0.27, 40.81], [-2.47, 8.32, 39.04], [-0.32, 0.42, 38.56], [-3.35, 8.85, 38.56], [-4.22, 9.38, 38.08], [-0.54, 0.65, 36.34], [-4.44, 9.62, 35.86], [-5.45, 3.99, 35.86], [-4.31, 7.33, 35.38], [-4.66, 9.85, 33.64], [-6.55, 4.75, 33.16], [2.54, 4.75, 33.16], [-2.38, 8.1, 32.68], [-6.91, 4.94, 30.93], [-2.63, 8.35, 30.45], [-7.66, 5.51, 30.36], [1.57, 3.18, 29.75], [-3.16, 9.01, 28.33], [-5.2, 8.26, 27.85], [-2.7, 9.34, 27.48], [-2.17, 9.82, 26.38], [-2.31, 4.0, 44.34], [-0.21, 4.62, 43.92], [-3.17, 4.57, 43.99], [-0.06, 2.38, 43.59], [-0.36, 4.73, 41.68], [-0.21, 2.49, 41.29], [-1.22, 5.31, 41.24], [-2.1, 5.89, 40.81], [-0.45, 2.7, 39.04], [-2.34, 6.04, 38.56], [-1.33, 3.23, 38.56], [-2.2, 3.76, 38.08], [-2.56, 6.27, 36.34], [-2.42, 3.99, 35.86], [0.61, 3.99, 35.86], [-2.29, 1.71, 35.38], [-2.64, 4.23, 33.64], [-0.49, 4.75, 33.16], [-3.52, 4.75, 33.16], [-0.36, 2.47, 32.68], [-0.7, 4.94, 30.92], [-0.58, 2.7, 30.5], [-1.59, 5.52, 30.6], [-0.47, 8.62, 29.73], [-1.23, 3.24, 28.39], [0.12, 8.34, 27.39], [-1.46, 3.56, 27.45], [-1.88, 4.21, 26.39], [-6.35, 6.81, 44.34], [-4.25, 7.43, 43.92], [0.87, 1.76, 43.99], [-4.09, 5.19, 43.59], [-4.4, 7.54, 41.68], [-4.25, 5.3, 41.29], [-5.26, 8.12, 41.24], [1.94, 3.08, 40.81], [-4.49, 5.51, 39.04], [1.7, 3.23, 38.56], [-5.37, 6.04, 38.56], [-6.24, 6.57, 38.08], [1.48, 3.46, 36.34], [-6.46, 6.8, 35.86], [-3.43, 6.8, 35.86], [-6.33, 4.52, 35.38], [-6.68, 7.04, 33.64], [-4.53, 7.57, 33.16], [0.52, 1.94, 33.16], [-4.4, 5.29, 32.68], [-4.82, 7.78, 30.89], [-4.64, 5.36, 30.47], [-5.66, 8.26, 30.38], [-0.43, 0.5, 29.8], [-4.0, 5.03, 27.77], [0.06, 1.41, 27.79], [-4.96, 5.63, 28.18], [-5.71, 6.2, 28.7]], "relaxed_positions_A": [[-2.06, 7.02, 6.86], [-4.04, 5.62, 7.88], [-1.98, 8.22, 8.13], [-4.11, 2.93, 8.04], [-6.12, 4.35, 9.37], [-2.05, 7.08, 9.53], [-4.02, 8.41, 10.88], [-1.93, 5.54, 10.84], [-0.09, 5.61, 10.84], [-2.06, 7.03, 12.26], [-2.06, 9.84, 12.26], [-4.03, 5.62, 13.67], [-1.95, 8.43, 13.67], [-0.08, 8.43, 13.67], [-2.06, 9.84, 15.08], [-2.06, 7.03, 15.08], [-4.03, 8.43, 16.48], [-1.95, 5.62, 16.48], [-0.08, 5.62, 16.48], [-2.06, 7.03, 17.89], [-2.06, 9.84, 17.89], [-4.03, 5.62, 19.29], [-1.95, 8.43, 19.29], [-0.08, 8.43, 19.29], [-6.1, 4.25, 20.71], [-2.07, 7.08, 20.7], [-4.02, 8.42, 22.11], [-1.96, 5.57, 22.12], [-0.09, 5.65, 22.13], [-2.06, 7.08, 23.54], [-6.11, 4.32, 23.53], [-4.06, 5.63, 25.07], [-1.96, 8.28, 24.95], [-4.1, 2.92, 24.95], [-1.93, 7.13, 26.3], [-6.1, 7.02, 6.86], [-4.04, 11.24, 7.88], [-6.02, 8.22, 8.13], [-4.11, 8.55, 8.04], [1.96, 4.35, 9.37], [-6.09, 7.08, 9.53], [0.02, 2.79, 10.88], [-5.97, 5.54, 10.84], [-4.13, 5.61, 10.84], [-6.1, 7.03, 12.26], [1.97, 4.22, 12.26], [-8.06, 5.62, 13.67], [-5.99, 8.43, 13.67], [-4.12, 8.43, 13.67], [1.97, 4.22, 15.08], [-6.1, 7.03, 15.08], [0.01, 2.81, 16.48], [-5.99, 5.62, 16.48], [-4.12, 5.62, 16.48], [-6.1, 7.03, 17.89], [1.97, 4.22, 17.89], [-8.06, 5.62, 19.29], [-5.99, 8.43, 19.29], [-4.12, 8.43, 19.29], [1.97, 4.25, 20.71], [-6.1, 7.07, 20.68], [0.01, 2.81, 22.07], [-5.97, 5.56, 22.11], [-4.12, 5.66, 22.12], [-6.1, 7.07, 23.48], [1.98, 4.33, 23.54], [-4.06, 11.17, 24.9], [-6.07, 8.28, 24.85], [-4.16, 8.47, 24.96], [-6.29, 7.15, 26.2], [1.97, 7.02, 6.86], [-0.0, 5.62, 7.88], [-1.98, 2.59, 8.13], [-0.07, 2.93, 8.04], [-2.08, 4.35, 9.37], [-2.05, 1.46, 9.53], [0.02, 8.41, 10.88], [2.1, 5.54, 10.84], [3.95, 5.61, 10.84], [1.97, 7.03, 12.26], [-2.06, 4.22, 12.26], [0.01, 5.62, 13.67], [-1.95, 2.81, 13.67], [-0.08, 2.81, 13.67], [-2.06, 4.22, 15.08], [1.97, 7.03, 15.08], [-4.03, 2.81, 16.48], [2.09, 5.62, 16.48], [3.95, 5.62, 16.48], [1.97, 7.03, 17.89], [-2.06, 4.22, 17.89], [0.01, 5.62, 19.29], [-1.95, 2.81, 19.29], [-0.08, 2.81, 19.29], [-2.06, 4.24, 20.72], [-2.07, 1.44, 20.68], [-4.03, 2.81, 22.12], [2.09, 5.58, 22.09], [3.95, 5.65, 22.11], [-2.06, 1.46, 23.48], [-2.09, 4.35, 23.54], [0.03, 5.64, 24.94], [-1.91, 2.68, 24.87], [-0.05, 2.93, 24.79], [-1.97, 1.55, 26.24], [-0.27, 6.8, 44.33], [-2.21, 1.8, 43.91], [-1.13, 7.37, 43.98], [1.98, 5.18, 43.58], [-2.36, 1.91, 41.67], [1.83, 5.29, 41.28], [-3.22, 2.48, 41.23], [-4.09, 3.07, 40.8], [1.59, 5.5, 39.03], [-4.34, 3.22, 38.55], [0.71, 6.03, 38.55], [-0.16, 6.56, 38.07], [-4.55, 3.45, 36.33], [-0.38, 6.79, 35.85], [-1.39, 1.17, 35.85], [-0.25, 4.51, 35.37], [-0.6, 7.03, 33.63], [-2.49, 1.93, 33.15], [-1.48, 7.55, 33.15], [1.68, 5.28, 32.67], [-2.75, 2.06, 30.88], [1.48, 5.45, 30.3], [0.4, 8.18, 30.34], [-2.47, 6.11, 30.18], [1.93, 4.34, 26.63], [-1.92, 5.78, 28.06], [1.2, 5.03, 27.46], [0.54, 5.54, 28.08], [-4.31, 9.61, 44.33], [-6.25, 4.61, 43.91], [2.91, 4.56, 43.98], [-2.05, 7.99, 43.58], [-6.39, 4.72, 41.67], [-2.21, 8.11, 41.28], [-7.26, 5.3, 41.23], [-0.06, 0.26, 40.8], [-2.45, 8.31, 39.03], [-0.3, 0.41, 38.55], [-3.33, 8.84, 38.55], [-4.2, 9.37, 38.07], [-0.52, 0.64, 36.33], [-4.42, 9.61, 35.85], [-5.43, 3.98, 35.85], [-4.29, 7.32, 35.37], [-4.64, 9.84, 33.63], [-6.53, 4.75, 33.15], [2.56, 4.74, 33.15], [-2.36, 8.09, 32.67], [-6.89, 4.95, 30.94], [-2.63, 8.36, 30.42], [-7.64, 5.54, 30.36], [1.59, 3.2, 29.77], [-3.17, 9.04, 28.34], [-5.18, 8.28, 27.81], [-2.7, 9.37, 27.47], [-2.18, 9.83, 26.4], [-2.29, 3.99, 44.33], [-0.19, 4.61, 43.91], [-3.15, 4.56, 43.98], [-0.04, 2.37, 43.58], [-0.34, 4.72, 41.67], [-0.19, 2.48, 41.28], [-1.2, 5.3, 41.23], [-2.08, 5.88, 40.8], [-0.43, 2.69, 39.03], [-2.32, 6.03, 38.55], [-1.31, 3.22, 38.55], [-2.18, 3.75, 38.07], [-2.54, 6.26, 36.33], [-2.4, 3.98, 35.85], [0.63, 3.98, 35.85], [-2.27, 1.7, 35.37], [-2.62, 4.22, 33.63], [-0.47, 4.75, 33.15], [-3.5, 4.74, 33.15], [-0.34, 2.46, 32.67], [-0.68, 4.95, 30.94], [-0.58, 2.71, 30.47], [-1.58, 5.53, 30.6], [-0.46, 8.65, 29.78], [-1.26, 3.25, 28.41], [0.11, 8.35, 27.36], [-1.49, 3.57, 27.46], [-1.89, 4.21, 26.41], [-6.33, 6.8, 44.33], [-4.23, 7.42, 43.91], [0.89, 1.75, 43.98], [-4.07, 5.18, 43.58], [-4.37, 7.53, 41.67], [-4.23, 5.29, 41.28], [-5.24, 8.11, 41.23], [1.96, 3.07, 40.8], [-4.47, 5.5, 39.03], [1.72, 3.22, 38.55], [-5.34, 6.03, 38.55], [-6.22, 6.56, 38.07], [1.5, 3.45, 36.33], [-6.44, 6.79, 35.85], [-3.41, 6.79, 35.85], [-6.31, 4.51, 35.37], [-6.66, 7.03, 33.63], [-4.51, 7.56, 33.15], [0.54, 1.93, 33.15], [-4.37, 5.28, 32.67], [-4.8, 7.77, 30.91], [-4.63, 5.38, 30.43], [-5.65, 8.27, 30.38], [-0.4, 0.52, 29.81], [-4.03, 5.06, 27.8], [0.05, 1.44, 27.74], [-5.02, 5.66, 28.18], [-5.76, 6.23, 28.7]], "largest_force_eV_per_A": 0.047}, "notes_on_the_results": {"warnings": ["BaTiO₃'s bare levels, and so the dipole, are those of its partly filled plane, and may be far from a real surface's. So may the line-up, where the crystals hardly bond.", "The joined cell has rearranged, moving an atom of F in NaHF₂ by 2.5 Å, and another search could end elsewhere."]}, "run_times": ["structure search with the learned potential PET-MAD and D3 (217 atoms): 1,302 s on 16 vCPUs (AMD EPYC).", "r²SCAN+rVV10 potentials and edges of a bulk crystal in our DFT code, 2 runs (4 to 5 atoms): 4 to 7 s each on 16 vCPUs (AMD EPYC, Intel Xeon).", "HSE06 band edges of a bulk crystal in our DFT code, 2 runs (4 to 5 atoms): 9 to 14 s each on 16 vCPUs (Intel Xeon).", "r²SCAN+rVV10 relaxation of a slab in our DFT code, 3 runs (105 to 217 atoms): 68 to 614 s each on 16 vCPUs (AMD EPYC, Intel Xeon).", "r²SCAN+rVV10 single point of a slab in our DFT code, 3 runs (105 to 217 atoms): 46 to 248 s each on 16 vCPUs (Intel Xeon)."]}